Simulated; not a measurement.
{"series": "Local modes of Si_C–O_i in 4H-SiC, by charge", "what_changes": "the charge", "about": "These values are gathered from the members' own records, and the series may have further members that aren't given here. A pair of members is compared in the methods that have both. The methods disagree on it if two put it in opposite orders, each by more than any stated margin, and it's otherwise too close to tell if one is within that margin. Signs are counted likewise. A percentage is null where the mean size is within the margin. Agreement between methods doesn't show that they're right.", "quantities": [{"quantity": "the harmonic wavenumber of the highest local vibrational mode of the defect's light atoms and their neighbours, in cm⁻¹", "methods_and_checks": ["Plane-wave PAW DFT in VASP, by finite displacements, in cells of 64 to 224 sites. Each method relaxes the defect itself, on one fixed lattice. A mode counts as local only outside the host's phonon bands, so a defect with none may still vibrate faster than one whose mode lies in a gap between them. Another method's value is for the mode that is highest in r²SCAN, though it may not be that method's own highest. It's r²SCAN's value times their ratio, which may be from a smaller cell or fewer k-points. A small v is a vacancy. For modes of heavier atoms, r²SCAN passed a check against 45 measured lines in semiconductors, with none in an oxide. It found no mode for one. Its harmonic values of the rest were 2.0% off on average and 9% at worst, and its changes between defects in one host were 8% off, with the right sign in 269 of the 270 that were over 3%. HSE06 was about 2% off, and PBEsol and RPBE 3 to 4% too low."], "members": [{"member": "-2", "note": "In r²SCAN no such mode was found."}, {"member": "0", "note": "In r²SCAN it lies 27% above the host's phonon bands. The light atom with the largest share is O (75%), which is nearest to Si at 1.58 Å and Si at 1.62 Å. Its structure changed much as it was relaxed.", "r²SCAN": 1213.0, "HSE06": 1219.0, "PBEsol": 1144.0, "RPBE": 1151.0}, {"member": "+2", "note": "In r²SCAN it lies in the gap between the host's phonon bands, from 627 to 740 cm⁻¹. It's mostly a motion of the atoms about the light ones.", "r²SCAN": 721.0, "HSE06": 730.0, "PBEsol": 701.0, "RPBE": 705.0}], "agreement": {"margin": 10.0, "all methods": {"on_each_member's_sign": {"agree": 2, "disagree": 0}, "on_each_pair's_order": {"agree": 1, "disagree": 0}}, "HSE06 against r²SCAN": {"on_each_member's_sign": {"agree": 2, "disagree": 0}, "on_each_pair's_order": {"agree": 1, "disagree": 0}, "mean_difference": 7.5, "mean_absolute_difference_as_percent_of_the_mean_size": 0.8, "mean_absolute_difference_in_changes_between_members_as_percent_of_their_mean_size": 0.6}, "PBEsol against r²SCAN": {"on_each_member's_sign": {"agree": 2, "disagree": 0}, "on_each_pair's_order": {"agree": 1, "disagree": 0}, "mean_difference": -44.5, "mean_absolute_difference_as_percent_of_the_mean_size": 4.6, "mean_absolute_difference_in_changes_between_members_as_percent_of_their_mean_size": 10.0}, "RPBE against r²SCAN": {"on_each_member's_sign": {"agree": 2, "disagree": 0}, "on_each_pair's_order": {"agree": 1, "disagree": 0}, "mean_difference": -39.0, "mean_absolute_difference_as_percent_of_the_mean_size": 4.0, "mean_absolute_difference_in_changes_between_members_as_percent_of_their_mean_size": 9.3}}}]}